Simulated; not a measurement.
{"reaction": "Ru(chd)(CO)2 + H2O → RuH(chd)(OH)(CO)2", "what": "Oxidative addition in the gas: the metal inserts into the O–H bond of H2O.", "abbreviations": {"chd": "1,3-cyclohexadiene, C6H8"}, "about": "One reaction of two uncharged molecules in the gas. The first is a precursor for atomic layer or chemical vapour deposition, a fragment of one or the product of its earlier exchanges, and the other a co-reactant, etchant, by-product or radical that it may meet. Such reactions run where doses overlap, and are only analogues of those on a surface. The reaction was listed by rule, so the same pair may react faster in another way, and its molecules may never have been made. Each is taken as a monomer, though some, such as BH3 and many of Al's, dimerise. Formulas show which atoms are joined, and no multiple bonds.", "method": {"program": "PySCF 2.15.1, in Gaussian basis sets with density fitting. Elements beyond Kr have scalar-relativistic core potentials, and lighter ones no relativity.", "search": "The learned potential OrbMol-v2 searched each molecule's shapes, conformers and spins. It sought the path from random guesses with the bonds half made, and by drawing the free molecules together, and followed each saddle down on both sides. Isomers of one complex are taken to interconvert freely.", "structures": "The lowest few forms of each molecule and the lowest path's saddles were relaxed in ωB97X-D3(BJ), in def2-TZVP with def2-SVP on C and H. So were that path's intermediates, and the reactants' complex and the deepest one where the potential binds them by over 34 kJ/mol, in one whole spin. That functional also gave the harmonic vibrations (by finite differences), the dipoles, the Mayer bond orders and the Hirshfeld charges, whose free atoms are spherical, spin-restricted Hartree–Fock ones. A structure that is marked as repeated is ωB97X-V's instead, as are its vibrations.", "energies": "Single points on those structures in def2-TZVPD, with no counterpoise correction. ωB97M-V is the main method, and each molecule has the spin that is lowest in it. Open shells are unrestricted, and so is a singlet saddle, pair's complex or molecule with a partly filled d shell, where ωB97X-D3(BJ) finds that lower. Those states were tested for stability only in that functional, from which the others start. The d⁰ molecules of Cr, Ru and Os were tested too, unless a doubt says otherwise, but are taken as open shells only where all four functionals prefer that by 8 kJ/mol or more, since exact exchange favours it. Other singlet molecules are restricted and untested. r²SCAN has no exact exchange, and usually puts barriers too low. Spin–orbit coupling is left out, but for the levels of free O, OH and halogen atoms, which are from separate first-order PBE0 runs in our DFT code.", "thermal_terms": "Ideal gases at 1 bar, of rigid rotors with unscaled harmonic vibrations, each in one conformer. The entropy of modes under about 100 cm⁻¹ is damped by Grimme's formula. All the methods share these terms.", "rates": "Transition-state theory from the free reactants over each saddle, with Eckart's tunnelling. That is in series with their meeting, as hard spheres 5 Å across, and with the products' parting, by detailed balance with such a meeting (or for a single product, with its falling apart at kT/h). They're forward rates, in the limit of high pressure, with any complex in a steady state. An error of 10 kJ/mol changes one eightfold at 300 °C. The shared entropies' error can be tenfold too, and isn't in the spread."}, "known_errors": ["Against measurements on small molecules, ωB97M-V missed three of our five marks. Its reaction enthalpies are off by 7 kJ/mol on average (8%) in 27 cases with no transition metal, which passed, and by 20 (24%) in 14 with one, which missed. Its 16 rates of abstraction are off threefold on average, which passed. Its 12 other rates are off twentyfold, and their changes between like cases by 106%, which missed. The worst are its only two of transition metals: Ti(NMe2)4 with NH3 is ten million times too slow, for no known reason, and Fe(CO)4 with H2, which changes spin, 20,000 times too fast. Its 20 activation energies are off by 7 kJ/mol (42%), which missed. In that order CCSD(T), which lacks that Ti case, is off by 6%, 16%, elevenfold, eightfold and 21%. Four more cases have no calculated rate. Nearly all the rates are of silanes and germanes, and none is of Mo, W, Ru, Rh or Ir, nor of an exchange between centres, a silylation, an addition to an oxo or a transfer of O.", "In 47 random cases with a rate, most of them small, a separate search from other random starts gave one over ten times higher in 1 (2%), by 300,000 times, and over ten times lower in 2.", "DFT refines only the potential's lowest saddle for a stage, unless that fails. "], "molecules": {"Ru(chd)(CO)2": {"spin": "singlet", "charges_e": ["Ru +0.30"], "dipole_D": 2.56, "symmetry_number": 1}, "H2O": {"spin": "singlet", "reacting_bonds": ["O–H 0.96 Å, order 1.00"], "dipole_D": 2.05, "symmetry_number": 2}, "RuH(chd)(OH)(CO)2": {"repeated": "So it was repeated in ωB97X-V, which gave any structure and vibrations here. ", "spin": "singlet", "reacting_bonds": ["Ru–O 1.96 Å, order 0.78", "Ru–H 1.55 Å, order 0.92"], "charges_e": ["Ru +0.32"], "dipole_D": 2.15, "symmetry_number": 1}}, "the_parted_bond_in_the_product": "O–H 3.03 Å, order 0.00", "reaction_enthalpy_at_298_K_kJ_mol": {"ωB97M-V": 1.2, "PW6B95-D3(BJ)": 11.8, "PBE0-D3(BJ)": 12.1, "r²SCAN-D4": -13.5, "range": "25.6 kJ/mol, 265% of their mean size", "signs": "differ"}, "of_which_zero_point_kJ_mol": 1.2, "reaction_entropy_at_298_K_J_mol_K": -140.8, "ωB97M-V_reaction_free_energy_at_1_bar_kJ_mol": {"100 °C": 53.9, "200 °C": 68.1, "300 °C": 82.0, "400 °C": 95.7}, "paths": [{"whole_spin": "singlet", "tries": 240, "path": "The lowest found. A lower one may exist.", "stages": [{"saddle_between": "the reactants' complex and the product, by descents on the potential, whose saddle is like this one", "imaginary_mode_cm-1": "1087i", "enthalpy_over_the_free_reactants_at_298_K_kJ_mol": {"ωB97M-V": 96.1, "PW6B95-D3(BJ)": 108.4, "PBE0-D3(BJ)": 103.1, "r²SCAN-D4": 86.8, "range": "21.6 kJ/mol, 22% of their mean size", "signs": "agree"}, "of_which_zero_point_kJ_mol": -2.7, "entropy_at_298_K_J_mol_K": -151.6, "parting": ["O–H 1.56 Å, order 0.24"], "forming": ["Ru–O 2.14 Å, order 0.62", "Ru–H 1.59 Å, order 0.62"], "charge_on_the_first_reactants_atoms_e": 0.23, "structure_Å": "Ru 0.00 0.00 0.00; C 0.91 0.80 1.74; H 1.53 0.17 2.38; C -0.52 0.87 1.91; H -1.03 0.25 2.65; C -1.20 1.62 0.92; H -2.29 1.50 0.87; C -0.65 2.97 0.47; H -1.13 3.25 -0.48; H -0.94 3.74 1.20; C 0.88 2.92 0.31; H 1.37 3.64 0.99; H 1.18 3.20 -0.71; C 1.42 1.52 0.62; H 2.48 1.37 0.38; C 1.32 -1.29 -0.44; O 2.16 -2.03 -0.67; C -0.21 0.77 -1.83; O -0.37 1.20 -2.87; O -1.77 -1.18 -0.24; H -0.60 -1.25 0.79; H -1.56 -1.96 -0.76"}], "lowest_complexes_found": [{"what": "the reactants' complex", "enthalpy_over_the_free_reactants_at_298_K_kJ_mol": {"ωB97M-V": -53.1, "PW6B95-D3(BJ)": -43.7, "PBE0-D3(BJ)": -48.1, "r²SCAN-D4": -54.0, "range": "10.3 kJ/mol, 21% of their mean size", "signs": "agree"}, "entropy_at_298_K_J_mol_K": -136.4, "parting": ["O–H 0.97 Å, order 0.97"], "forming": ["Ru–O 2.33 Å, order 0.25", "Ru–H 2.73 Å, order 0.00"], "charge_on_the_first_reactants_atoms_e": -0.16}]}], "rates": {"°C": [100, 200, 300, 400], "log10_rate_constant_cm3_per_molecule_and_s": {"ωB97M-V": [-27.4, -24.6, -22.6, -21.2], "PW6B95-D3(BJ)": [-29.2, -25.9, -23.7, -22.2], "PBE0-D3(BJ)": [-28.4, -25.3, -23.3, -21.8], "r²SCAN-D4": [-26.1, -23.5, -21.8, -20.5], "range": [3.1, 2.4, 1.9, 1.7]}, "ωB97M-V_log10_chance_per_collision": [-18.2, -15.3, -13.4, -12.1], "ωB97M-V_limited_at_300_°C_by": "a saddle", "ωB97M-V_tunnelling_factor_at_the_highest_saddle": [2.3, 1.7, 1.4, 1.3]}, "doubts": ["A single product has to lose its energy in collisions, so at a reactor's low pressure the rate can be far lower, or the product may fall apart in another way.", "Some of these results are doubtful; see the notes after them."], "notes_on_the_results": {"doubts": ["In ωB97X-D3(BJ) RuH(chd)(OH)(CO)2 has a singlet form at least 35 kJ/mol lower, in which a new C–O bond has formed, so it may not last.", "On the potential the singlet saddle's descent towards the products stops in a strained form, about 50 kJ/mol over them. The way between the two wasn't sought, so the barrier may be higher."]}, "run_times": ["search over shapes, conformers and spins, with the learned potential OrbMol-v2, 3 runs (3 to 22 atoms): 13 to 191 s each on 4 vCPUs (AMD EPYC, Intel Xeon).", "ωB97X-D3(BJ) relaxations and vibrations, and single points in four functionals, in PySCF (19 atoms): 1,998 s on 8 vCPUs (AMD EPYC).", "ωB97X-D3(BJ) relaxations and vibrations, and single points in four functionals, in PySCF (3 atoms): 18 s on 4 vCPUs (AMD EPYC).", "ωB97X-D3(BJ) relaxations and vibrations, and single points in four functionals, in PySCF (22 atoms): 3,304 s on 16 vCPUs (AMD EPYC).", "search for a reaction's path, with the learned potential OrbMol-v2, 3 runs (22 atoms): 799 to 1,153 s each on 16 vCPUs (AMD EPYC).", "ωB97X-D3(BJ) saddle search and vibrations, and single points in four functionals, in PySCF (22 atoms): 1,478 s on 16 vCPUs (AMD EPYC).", "ωB97X-D3(BJ) relaxation of a complex, its vibrations, and single points in four functionals, in PySCF (22 atoms): 1,766 s on 16 vCPUs (AMD EPYC).", "ωB97X-V relaxations and vibrations, and single points in four functionals, in PySCF (22 atoms): 2,956 s on 32 vCPUs (Intel Xeon)."]}